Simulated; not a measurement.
{"material": "P-3m1 AgScSe₂(10-12) on P4/nmm LaCuOSe(101)", "family": "junctions of semiconductors and insulators", "design": {"substrate": "LaCuOSe", "film": "AgScSe2", "fit": 1}, "method": "One abrupt interface between two stoichiometric slabs in vacuum, at 0 K, with the film strained to the substrate. Indices are on the axes of each space group's standard setting. Each crystal was relaxed beforehand in r²SCAN+rVV10 in VASP. The learned potential PET-MAD ranked its faces and endings, and with D3 chose the arrangement, and but for magnetic metals and some other magnets set the film's thinning and inner displacements and each slab's far face, which DFT holds as they are. r²SCAN+rVV10 in our DFT code (PAW, 480 eV, dipole correction) relaxed up to 6 Å on each side of the interface, and the same atoms of each slab alone, for up to three pairs of endings. The values are those of the pair with the highest work of separation less the cost of its two cuts, which is the potential's less what the bare slabs gain in DFT. Band edges are those of the unstrained bulk crystals in HSE06, plus any spin–orbit shift from r²SCAN in VASP, lined up by the atoms' potentials in each slab's middle, and followed to the interface along any field there.", "check_against_measurements": {"summary": "The valence offsets were compared with published measurements on 103 pairs, whatever face was measured, and the conduction offsets on 40, many of them derived from measured gaps. They were 0.91 and 0.93 eV off (root mean square). Half of the valence offsets were within 0.38 eV, but 19 missed by over 1 eV, and the worst by 3.9 eV. Sorted afterwards, those with a face that is said to be made neutral by a partly filled plane, or with a warning of a field, did no better than predicting no change, and those with a gap of over 6 eV were about 1.2 eV off. The work and the dipole are unchecked. About a fifth of the library was added after this comparison: most of its magnets, ordered alloys and semimetals, every crystal of over 24 atoms, and those with Pr, Nd or a noble gas.", "properties": {"valence offset": {"bar": "missed, with a mean error in a change of 0.92 eV, against a bar of 0.35 and 1.76 for predicting no change", "least_change_taken_as_resolved": "0.95 eV"}, "conduction offset": {"bar": "missed, with a mean error in a change of 0.70 eV, against a bar of 0.35 and 1.42 for predicting no change", "least_change_taken_as_resolved": "0.95 eV"}}}, "warnings": ["Nothing tests how far the two crystals would react in time, or whether this interface could be grown. Other faces, endings or oxygen contents can give very different values."], "caution": "Some of these results are doubtful; see the notes after them.", "substrate": {"formula": "LaCuOSe", "space_group": "P4/nmm", "lattice_lengths_A": [4.043, 4.043, 8.748], "face": "(101)", "cells_in_the_ending": 1, "outer_planes_before_relaxing": "Se, CuO at 0.6 Å, La at 1.1 Å, La at 1.9 Å", "on_the_relaxed_bare_face": "each element's outermost atom lies at a depth of 0.0 Å for Se, 0.6 Å for O, 1.0 Å for La and 1.0 Å for Cu", "hse06_gap_eV": 2.62, "r2scan_rvv10_gap_without_spin_orbit_coupling_eV": 1.82, "spin_orbit_coupling_included": true, "bare_ionisation_energy_eV": 5.05, "bare_electron_affinity_eV": 2.43}, "film": {"formula": "AgScSe2", "space_group": "P-3m1", "lattice_lengths_A": [3.885, 3.885, 6.591], "face": "(10-12)", "cells_in_the_ending": 1, "outer_planes_before_relaxing": "Se, AgSc at 0.3 Å, Se at 0.6 Å, Se at 2.4 Å", "on_the_relaxed_bare_face": "each element's outermost atom lies at a depth of 0.0 Å for Se, 0.4 Å for Sc and 1.2 Å for Ag", "note": "The lattice lengths are the unstrained crystal's, and the bare levels the strained film's.", "hse06_gap_eV": 1.35, "r2scan_rvv10_gap_without_spin_orbit_coupling_eV": 0.91, "spin_orbit_coupling_included": true, "bare_ionisation_energy_eV": 5.58, "bare_electron_affinity_eV": 4.23}, "fit": "1 cell of AgScSe₂(10-12) on 1 of LaCuOSe(101), with [1-210] along [010], in 39.0 Å² and 80 atoms; the film is strained by +4.0% and +2.3% in the plane and −3.3% along its normal", "values": {"valence_offset_eV": 0.24, "conduction_offset_eV": -1.04, "work_of_separation_J_per_m2": 1.49, "shortest_distance_across_A": 1.98, "interface_dipole_eV": 0.76, "alignment": "straddling (type I), with the lower conduction edge in AgScSe₂ and the higher valence edge in AgScSe₂"}, "standard_errors": {}, "definitions": {"valence_offset_eV": "The film's valence edge less the substrate's.", "conduction_offset_eV": "The film's conduction edge less the substrate's.", "work_of_separation_J_per_m2": "The energy to part the interface into two relaxed slabs, with the film still strained.", "shortest_distance_across_A": "The shortest distance between an atom of the substrate and one of the film.", "interface_dipole_eV": "How far joining raises the film's levels against the substrate's, from where a common vacuum level puts them."}, "search": ["the learned potential PET-MAD, with D3's dispersion, relaxed 32 placings of 2 pairs of endings, and has a work of separation of 1.54 J/m² for this one", "LaCuOSe ends, before relaxing and in one cell of its face, in Se, CuO at 0.6 Å, La at 1.1 Å, La at 1.9 Å", "AgScSe₂ ends, before relaxing and in one cell of its face, in Se, AgSc at 0.3 Å, Se at 0.6 Å, Se at 2.4 Å"], "other_endings": ["in the same DFT with LaCuOSe ending in La, CuO at 0.5 Å, Se at 1.1 Å, Se at 1.7 Å, which ranks 0.54 J/m² behind: valence offset +0.14 eV, conduction offset −1.13 eV, dipole +2.43 eV and work of separation 0.96 J/m², with a bare ionisation energy of 3.29 eV for LaCuOSe and Ag–O nearest across (its joined cell's furthest atom, of Ag, moved 2.57 Å; less sure, for a rearranged joined cell and a rearranged bare slab)"], "bonding": "shortest distance across 1.98 Å (Sc–O, the film's atom first); contacts within 1.17 times their covalent radii and 0.7 Å of both atoms' shortest: Sc–O 2.6 per nm² at 1.98 Å, Se–Cu 2.6 per nm² at 2.51 Å, Ag–Cu 2.6 per nm² at 2.70 Å, Ag–Se 5.1 per nm² at 2.86–2.87 Å, Se–La 2.6 per nm² at 3.08 Å", "structure": {"cell_A": [[4.043, 0.0, 0.0], [0.0, 9.637, 0.0], [0.0, 0.0, 53.76]], "symbols": "Se Cu O La La Cu O Se Se Cu O La La Cu O Se Se Cu O La La Cu O Se Se Cu O La La Cu O Se Se Cu O La La Cu O Se Se Ag Sc Se Se Ag Sc Se Se Ag Sc Se Se Ag Sc Se Se Ag Sc Se Se Ag Sc Se Se Ag Sc Se Se Ag Sc Se Se Ag Sc Se Se Ag Sc Se", "substrate_atoms": 40, "positions_from_the_learned_potential_A": [[0.0, 3.3, 6.92], [2.02, 2.53, 7.86], [4.04, 6.85, 7.53], [2.01, 5.77, 7.96], [4.04, 8.78, 8.83], [0.01, 2.94, 9.4], [2.02, 7.72, 9.3], [2.03, 1.47, 10.02], [0.0, 5.09, 10.56], [2.02, 3.71, 11.15], [4.04, 8.5, 11.15], [2.02, 7.4, 11.7], [0.0, 0.85, 12.48], [0.0, 4.55, 13.0], [2.02, 9.37, 13.0], [2.02, 3.22, 13.62], [0.0, 6.73, 14.22], [2.02, 5.4, 14.83], [0.0, 0.58, 14.83], [2.02, 9.09, 15.35], [0.0, 2.55, 16.15], [0.0, 6.25, 16.67], [2.02, 1.43, 16.67], [2.02, 4.91, 17.28], [0.0, 8.43, 17.89], [2.02, 7.09, 18.5], [0.0, 2.27, 18.5], [2.02, 1.15, 19.02], [4.04, 4.23, 19.84], [0.01, 7.93, 20.34], [2.02, 3.12, 20.36], [2.03, 6.55, 20.94], [0.0, 0.53, 21.49], [2.03, 8.8, 21.97], [4.04, 3.97, 22.23], [2.02, 2.79, 22.69], [4.04, 5.98, 23.5], [4.04, 0.09, 23.98], [2.02, 4.73, 24.12], [2.01, 8.33, 24.34], [2.0, 2.96, 46.84], [2.0, 6.7, 45.68], [4.02, 1.26, 46.39], [2.0, 9.08, 46.5], [4.02, 5.4, 44.56], [4.02, 8.54, 44.29], [2.0, 3.56, 44.3], [4.02, 1.72, 43.83], [2.0, 7.9, 42.31], [2.0, 1.22, 41.96], [4.02, 6.04, 41.96], [2.0, 4.19, 41.6], [4.02, 0.72, 40.03], [4.02, 3.68, 39.68], [2.0, 8.5, 39.68], [4.02, 6.65, 39.33], [2.0, 3.18, 37.75], [2.0, 6.14, 37.41], [4.02, 1.32, 37.4], [2.0, 9.11, 37.05], [4.02, 5.64, 35.48], [4.02, 8.6, 35.13], [2.0, 3.78, 35.12], [4.02, 1.93, 34.77], [2.0, 8.1, 33.2], [2.0, 1.42, 32.85], [4.02, 6.24, 32.85], [2.0, 4.39, 32.5], [4.02, 0.92, 30.92], [4.02, 3.88, 30.58], [2.0, 8.7, 30.57], [4.02, 6.85, 30.25], [2.01, 3.29, 28.63], [2.0, 6.15, 28.48], [4.03, 1.52, 28.25], [2.0, 9.33, 27.98], [4.03, 5.76, 26.55], [4.02, 8.44, 26.39], [2.01, 4.07, 26.0], [4.04, 2.15, 25.42]], "relaxed_positions_A": [[0.0, 3.3, 6.92], [2.02, 2.53, 7.86], [4.04, 6.85, 7.53], [2.01, 5.77, 7.96], [4.04, 8.78, 8.83], [0.01, 2.94, 9.4], [2.02, 7.72, 9.3], [2.03, 1.47, 10.02], [0.0, 5.09, 10.56], [2.02, 3.71, 11.15], [4.04, 8.5, 11.15], [2.02, 7.4, 11.7], [0.0, 0.85, 12.48], [0.0, 4.55, 13.0], [2.02, 9.37, 13.0], [2.02, 3.22, 13.62], [0.0, 6.73, 14.22], [2.02, 5.4, 14.83], [0.0, 0.58, 14.83], [2.02, 9.09, 15.35], [0.0, 2.55, 16.15], [0.0, 6.25, 16.67], [2.02, 1.43, 16.67], [2.02, 4.91, 17.28], [0.0, 8.43, 17.89], [2.02, 7.09, 18.5], [0.0, 2.27, 18.5], [2.02, 1.15, 19.02], [4.04, 4.23, 19.84], [0.0, 7.94, 20.34], [2.02, 3.13, 20.37], [2.02, 6.55, 20.93], [-0.0, 0.53, 21.49], [2.02, 8.79, 21.97], [4.04, 3.98, 22.25], [2.02, 2.79, 22.7], [4.04, 5.99, 23.51], [4.04, 0.09, 24.01], [2.02, 4.75, 24.14], [2.01, 8.34, 24.34], [2.01, 2.98, 46.85], [2.01, 6.71, 45.69], [4.03, 1.27, 46.4], [2.01, 9.1, 46.51], [4.03, 5.41, 44.57], [4.02, 8.55, 44.29], [2.01, 3.57, 44.3], [4.03, 1.73, 43.83], [2.01, 7.91, 42.31], [2.01, 1.23, 41.97], [4.03, 6.05, 41.96], [2.01, 4.2, 41.61], [4.03, 0.73, 40.04], [4.03, 3.69, 39.69], [2.01, 8.51, 39.68], [4.03, 6.66, 39.33], [2.01, 3.19, 37.76], [2.01, 6.15, 37.41], [4.03, 1.34, 37.41], [2.01, 9.12, 37.05], [4.03, 5.65, 35.48], [4.03, 8.61, 35.13], [2.01, 3.8, 35.13], [4.03, 1.95, 34.78], [2.01, 8.11, 33.21], [2.01, 1.43, 32.86], [4.03, 6.25, 32.85], [2.01, 4.4, 32.5], [4.03, 0.93, 30.93], [4.03, 3.89, 30.58], [2.01, 8.71, 30.58], [4.03, 6.86, 30.25], [2.01, 3.28, 28.65], [2.01, 6.13, 28.51], [4.03, 1.5, 28.25], [2.01, 9.32, 27.98], [4.04, 5.75, 26.58], [4.03, 8.44, 26.38], [2.01, 4.08, 26.01], [4.04, 2.16, 25.43]], "largest_force_eV_per_A": 0.027}, "notes_on_the_results": {"warnings": ["Alone, the slab of AgScSe₂ has rearranged, moving an atom of Ag by 1.2 Å. Its bare levels are that slab's, and the work is measured against it."]}, "run_times": ["structure search with the learned potential PET-MAD and D3 (80 atoms): 183 s on 16 vCPUs (AMD EPYC).", "r²SCAN+rVV10 potentials and edges of a bulk crystal in our DFT code, 2 runs (4 to 8 atoms): 3 to 5 s each on 16 vCPUs (AMD EPYC).", "HSE06 band edges of a bulk crystal in our DFT code, 2 runs (4 to 8 atoms): 14 s each on 16 vCPUs (AMD EPYC, Intel Xeon).", "r²SCAN+rVV10 relaxation of a slab in our DFT code, 5 runs (40 to 80 atoms): 53 to 181 s each on 16 vCPUs (Intel Xeon).", "r²SCAN+rVV10 single point of a slab in our DFT code, 5 runs (40 to 80 atoms): 19 to 122 s each on 16 vCPUs (AMD EPYC, Intel Xeon)."]}